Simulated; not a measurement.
{"material": "Pm-3m NiAl(110) on R-3m CuGaO₂(01-12)", "family": "metals on semiconductors and insulators", "design": {"substrate": "CuGaO2", "film": "NiAl", "fit": 1}, "method": "One abrupt interface between two stoichiometric slabs in vacuum, at 0 K, with the film strained to the substrate. Indices are on the axes of each space group's standard setting. Each crystal was relaxed beforehand in r²SCAN+rVV10 in VASP. The learned potential PET-MAD ranked its faces and endings, and with D3 chose the arrangement, and but for magnetic metals and some other magnets set the film's thinning and inner displacements and each slab's far face, which DFT holds as they are. r²SCAN+rVV10 in our DFT code (PAW, 480 eV, dipole correction) relaxed up to 6 Å on each side of the interface, and the same atoms of each slab alone, for up to three pairs of endings. The values are those of the pair with the highest work of separation less the cost of its two cuts, which is the potential's less what the bare slabs gain in DFT. Band edges are those of the unstrained bulk crystals in HSE06, plus any spin–orbit shift from r²SCAN in VASP, lined up by the atoms' potentials in each slab's middle, and followed to the interface along any field there.", "check_against_measurements": {"summary": "The barriers were compared with published measurements on 249 pairs, whatever face was measured and with a pair's two barriers related by its measured gap, and were 0.45 eV off for electrons and 0.53 for holes (root mean square), with the largest misses on wide gaps. Their differences between two substrates under one metal beat predicting none, though for electrons only narrowly without the gaps of over 5 eV, but those between two metals on one substrate didn't: they were 0.44 eV off against 0.38, though 70% of those measured at 0.2 eV or more had the right sign. The works were compared with those of 62 pairs, mostly from liquid drops on ceramics or glass and then raised by 28% (the median by which the solid metals' calculated surface energies exceed their liquids' measured surface tensions), and were 0.76 J/m² too high on average, most of all on nitrides, SiC and diamond, and their differences were worse than predicting none (1.04 against 0.54 J/m²). The dipole is unchecked. Where two metals' barriers were calculated to differ by 0.65 eV or more, the measured difference was typically a third of that, so a ranking of metals is the calculation's, and may not hold in real contacts. The 25 electron barriers that were calculated at 0.6 eV or less, with 1.5 eV or more for holes, were 0.5 eV too low on average. About a fifth of the library was added after this comparison: most of its magnets, ordered alloys and semimetals, every crystal of over 24 atoms, and those with Pr, Nd or a noble gas. Eleven electron barriers with those metals, seven of them Cr's, were then 0.77 eV off, or 0.43 without Cr on BN, which was 2.2 eV too low. Three more were stopped unfinished.", "properties": {"electron barrier": {"bar": "missed, with an error in a change of substrate of 0.63 eV, against a bar of 0.40 and 1.31 for predicting no change", "least_change_taken_as_resolved": "0.65 eV"}, "hole barrier": {"bar": "missed, with an error in a change of substrate of 0.80 eV, against a bar of 0.40 and 1.71 for predicting no change", "least_change_taken_as_resolved": "0.8 eV"}}, "failed": {"a barrier's change between two metals on one substrate": "an error of 0.44 eV, against a bar of 0.40 and 0.38 for predicting no change", "work of separation": "an error in a change of 1.04 J/m², against a bar of 0.45 and 0.54 for predicting no change"}}, "known_limit": "Against measurements of liquid metals on crystals with a gap, this method's works of separation did worse than predicting no change. They are those of ideal, clean faces, and can be many times the measured ones, above all on diamond, SiC and nitrides. Our DFT code often warns that a k-mesh, which is shifted off Γ, lacks the crystal's symmetry. For 107 bulk crystals with that warning, the HSE06 gaps were within 0.1 eV of VASP's. Its effect on the slabs is untested.", "warnings": ["Nothing tests whether the two crystals would react, or whether this interface could be grown. Other faces, endings or oxygen contents can give very different values."], "substrate": {"formula": "CuGaO2", "space_group": "R-3m", "lattice_lengths_A": [2.96, 2.96, 17.18], "face": "(01-12)", "cells_in_the_ending": 1, "outer_planes_before_relaxing": "O, CuGa at 0.5 Å, O at 1.1 Å, O at 2.5 Å", "hse06_gap_eV": 2.44, "r2scan_rvv10_gap_without_spin_orbit_coupling_eV": 1.27, "spin_orbit_coupling_included": true, "bare_ionisation_energy_eV": 5.92, "bare_electron_affinity_eV": 3.48}, "film": {"formula": "NiAl", "space_group": "Pm-3m", "lattice_lengths_A": [2.857, 2.857, 2.857], "face": "(110)", "cells_in_the_ending": 1, "outer_planes_before_relaxing": "NiAl, NiAl at 2.0 Å", "note": "The lattice lengths are the unstrained crystal's, and the bare levels the strained film's.", "bare_work_function_eV": 4.95}, "fit": "3 cells of NiAl(110) on 2 of CuGaO₂(01-12), with [001] along [2-1-10], in 35.4 Å² and 108 atoms; the film is strained by +3.6% and −1.4% in the plane and −1.3% along its normal", "values": {"electron_barrier_eV": 0.89, "hole_barrier_eV": 1.55, "work_of_separation_J_per_m2": 1.44, "shortest_distance_across_A": 1.89, "interface_dipole_eV": 0.58}, "standard_errors": {}, "definitions": {"electron_barrier_eV": "The substrate's conduction edge less the Fermi level.", "hole_barrier_eV": "The Fermi level less the substrate's valence edge.", "work_of_separation_J_per_m2": "The energy to part the interface into two relaxed slabs, with the film still strained.", "shortest_distance_across_A": "The shortest distance between an atom of the substrate and one of the film.", "interface_dipole_eV": "How far joining raises the film's levels against the substrate's, from where a common vacuum level puts them."}, "search": ["the learned potential PET-MAD, with D3's dispersion, relaxed 32 placings, and has a work of separation of 1.56 J/m² for this one", "CuGaO₂ ends, before relaxing and in one cell of its face, in O, CuGa at 0.5 Å, O at 1.1 Å, O at 2.5 Å", "NiAl ends, before relaxing and in one cell of its face, in NiAl, NiAl at 2.0 Å"], "other_endings": [], "bonding": "shortest distance across 1.89 Å (Al–O, the film's atom first); contacts within 1.17 times their covalent radii and 0.7 Å of both atoms' shortest: Al–O 5.7 per nm² at 1.89–1.91 Å, Ni–Ga 5.7 per nm² at 2.49–2.79 Å, Al–Cu 2.8 per nm² at 2.59 Å, Ni–Cu 5.7 per nm² at 2.78–2.79 Å", "structure": {"cell_A": [[2.96, 0.0, 0.0], [0.0, 11.953, 0.0], [0.0, 0.0, 46.08]], "symbols": "O Cu Ga O O Cu Ga O O Cu Ga O O Cu Ga O O Cu Ga O O Cu Ga O O Cu Ga O O Cu Ga O O Cu Ga O O Cu Ga O O Cu Ga O O Cu Ga O O Cu Ga O O Cu Ga O O Cu Ga O O Cu Ga O O Cu Ga O O Cu Ga O Ni Al Ni Al Ni Al Ni Al Ni Al Ni Al Ni Al Ni Al Ni Al Ni Al Ni Al Ni Al Ni Al Ni Al Ni Al Ni Al Ni Al Ni Al", "substrate_atoms": 72, "positions_from_the_learned_potential_A": [[2.96, 1.85, 6.79], [0.0, 0.08, 7.36], [1.48, 2.86, 7.38], [0.0, 4.23, 7.75], [1.48, 2.61, 9.3], [1.48, 0.84, 9.8], [2.96, 3.85, 9.73], [1.48, 5.04, 10.27], [0.0, 3.35, 11.67], [0.0, 1.58, 12.2], [1.48, 4.57, 12.2], [2.96, 5.78, 12.73], [1.48, 4.09, 14.13], [1.48, 2.31, 14.65], [0.0, 5.3, 14.65], [1.48, 0.54, 15.18], [0.0, 4.82, 16.58], [0.0, 3.04, 17.11], [1.48, 0.06, 17.11], [2.96, 1.27, 17.64], [1.48, 5.55, 19.04], [1.48, 3.78, 19.57], [0.0, 0.79, 19.57], [1.48, 2.0, 20.1], [0.0, 0.31, 21.49], [0.0, 4.51, 22.02], [1.48, 1.52, 22.02], [0.0, 2.73, 22.58], [1.48, 1.05, 23.98], [1.48, 5.23, 24.49], [2.96, 2.26, 24.54], [1.48, 3.45, 25.09], [2.96, 1.74, 26.49], [0.0, 11.91, 27.24], [1.48, 2.96, 27.08], [0.0, 4.32, 27.41], [2.96, 7.83, 6.79], [0.0, 6.06, 7.36], [1.48, 8.84, 7.38], [0.0, 10.2, 7.75], [1.48, 8.59, 9.3], [1.48, 6.81, 9.8], [2.96, 9.82, 9.73], [1.48, 11.01, 10.27], [0.0, 9.33, 11.67], [0.0, 7.55, 12.2], [1.48, 10.54, 12.2], [2.96, 11.76, 12.73], [1.48, 10.06, 14.13], [1.48, 8.29, 14.65], [0.0, 11.28, 14.65], [1.48, 6.51, 15.18], [0.0, 10.79, 16.58], [0.0, 9.02, 17.11], [1.48, 6.03, 17.11], [2.96, 7.25, 17.64], [1.48, 11.53, 19.04], [1.48, 9.75, 19.57], [0.0, 6.77, 19.57], [1.48, 7.98, 20.1], [0.0, 6.28, 21.49], [0.0, 10.49, 22.02], [1.48, 7.5, 22.02], [0.0, 8.72, 22.52], [1.48, 7.01, 23.91], [1.48, 11.22, 24.46], [2.96, 8.28, 24.4], [1.48, 9.46, 25.0], [2.96, 7.73, 26.23], [2.95, 5.98, 26.67], [1.48, 8.8, 26.92], [2.96, 10.01, 27.49], [1.48, 9.28, 39.14], [0.0, 11.27, 39.29], [1.48, 11.27, 37.2], [0.0, 9.27, 37.25], [1.48, 9.27, 35.26], [0.0, 11.26, 35.25], [1.48, 11.25, 33.29], [0.0, 9.25, 33.25], [1.48, 9.28, 31.24], [0.0, 11.27, 31.33], [1.48, 11.37, 29.49], [0.0, 9.29, 29.24], [1.48, 5.29, 39.14], [0.0, 7.28, 39.29], [1.48, 7.28, 37.2], [0.0, 5.29, 37.25], [1.48, 5.29, 35.26], [0.0, 7.28, 35.25], [1.48, 7.28, 33.19], [0.0, 5.31, 33.24], [1.48, 5.28, 31.17], [0.0, 7.27, 31.18], [1.48, 7.28, 29.21], [0.0, 5.17, 29.11], [1.48, 1.31, 39.14], [0.0, 3.3, 39.29], [1.48, 3.3, 37.2], [0.0, 1.3, 37.25], [1.48, 1.3, 35.26], [0.0, 3.3, 35.25], [1.48, 3.31, 33.31], [0.0, 1.3, 33.32], [1.48, 1.3, 31.41], [0.0, 3.29, 31.39], [1.48, 3.19, 29.57], [0.0, 1.34, 29.35]], "relaxed_positions_A": [[2.96, 1.85, 6.79], [0.0, 0.08, 7.36], [1.48, 2.86, 7.38], [0.0, 4.23, 7.75], [1.48, 2.61, 9.3], [1.48, 0.84, 9.8], [2.96, 3.85, 9.73], [1.48, 5.04, 10.27], [0.0, 3.35, 11.67], [0.0, 1.58, 12.2], [1.48, 4.57, 12.2], [2.96, 5.78, 12.73], [1.48, 4.09, 14.13], [1.48, 2.31, 14.65], [0.0, 5.3, 14.65], [1.48, 0.54, 15.18], [0.0, 4.82, 16.58], [0.0, 3.04, 17.11], [1.48, 0.06, 17.11], [2.96, 1.27, 17.64], [1.48, 5.55, 19.04], [1.48, 3.78, 19.57], [0.0, 0.79, 19.57], [1.48, 2.0, 20.1], [0.0, 0.31, 21.49], [0.0, 4.51, 22.02], [1.48, 1.52, 22.02], [0.0, 2.74, 22.57], [1.48, 1.05, 23.97], [1.48, 5.23, 24.47], [2.96, 2.25, 24.54], [1.48, 3.45, 25.08], [2.96, 1.73, 26.49], [0.0, 11.88, 27.18], [1.48, 2.97, 27.09], [0.0, 4.32, 27.41], [2.96, 7.83, 6.79], [0.0, 6.06, 7.36], [1.48, 8.84, 7.38], [0.0, 10.2, 7.75], [1.48, 8.59, 9.3], [1.48, 6.81, 9.8], [2.96, 9.82, 9.73], [1.48, 11.01, 10.27], [0.0, 9.33, 11.67], [0.0, 7.55, 12.2], [1.48, 10.54, 12.2], [2.96, 11.76, 12.73], [1.48, 10.06, 14.13], [1.48, 8.29, 14.65], [0.0, 11.28, 14.65], [1.48, 6.51, 15.18], [0.0, 10.79, 16.58], [0.0, 9.02, 17.11], [1.48, 6.03, 17.11], [2.96, 7.25, 17.64], [1.48, 11.53, 19.04], [1.48, 9.75, 19.57], [0.0, 6.77, 19.57], [1.48, 7.98, 20.1], [0.0, 6.28, 21.49], [0.0, 10.49, 22.02], [1.48, 7.5, 22.02], [0.0, 8.72, 22.51], [1.48, 7.01, 23.9], [1.48, 11.23, 24.49], [2.96, 8.28, 24.4], [1.48, 9.46, 24.99], [2.96, 7.72, 26.22], [2.96, 5.95, 26.61], [1.48, 8.79, 26.91], [2.96, 9.98, 27.49], [1.48, 9.28, 39.16], [0.0, 11.28, 39.31], [1.48, 11.27, 37.23], [-0.0, 9.28, 37.28], [1.48, 9.28, 35.28], [0.0, 11.27, 35.28], [1.48, 11.26, 33.31], [0.0, 9.26, 33.26], [1.48, 9.29, 31.25], [0.0, 11.27, 31.34], [1.48, 11.38, 29.49], [0.0, 9.31, 29.26], [1.48, 5.3, 39.16], [0.0, 7.29, 39.31], [1.48, 7.29, 37.23], [-0.0, 5.3, 37.28], [1.48, 5.3, 35.28], [0.0, 7.29, 35.28], [1.48, 7.28, 33.21], [0.0, 5.32, 33.25], [1.48, 5.29, 31.18], [0.0, 7.28, 31.19], [1.48, 7.28, 29.26], [0.0, 5.19, 29.11], [1.48, 1.32, 39.16], [0.0, 3.31, 39.31], [1.48, 3.31, 37.23], [-0.0, 1.31, 37.28], [1.48, 1.31, 35.28], [0.0, 3.3, 35.28], [1.48, 3.33, 33.33], [0.0, 1.31, 33.33], [1.48, 1.3, 31.42], [0.0, 3.31, 31.39], [1.48, 3.21, 29.57], [0.0, 1.35, 29.36]], "largest_force_eV_per_A": 0.015}, "run_times": ["structure search with the learned potential PET-MAD and D3 (108 atoms): 185 s on 16 vCPUs (AMD EPYC).", "r²SCAN+rVV10 potentials and edges of a bulk crystal in our DFT code (4 atoms): 4 s on 16 vCPUs (AMD EPYC).", "HSE06 band edges of a bulk crystal in our DFT code (4 atoms): 13 s on 16 vCPUs (Intel Xeon).", "r²SCAN+rVV10 relaxation of a slab in our DFT code, 3 runs (36 to 108 atoms): 67 to 370 s each on 16 vCPUs (AMD EPYC, Intel Xeon).", "r²SCAN+rVV10 single point of a slab in our DFT code, 3 runs (36 to 108 atoms): 37 to 477 s each on 16 vCPUs (AMD EPYC, Intel Xeon)."]}